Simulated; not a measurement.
{"subject": "Segregation of Zn to the Σ5 (310)[001] symmetric tilt boundary of Mo (bcc)", "series": ["Guests at the Σ5 (310)[001] symmetric tilt boundary of Mo (bcc), in which the guest changes", "Zn at the grain boundaries of Mo (bcc), in which the boundary changes", "Zn at the Σ5 (310)[001] symmetric tilt boundary of bcc metals, in which the host changes"], "method": "Plane-wave PAW r²SCAN, at a cutoff of 450 eV, with no spin–orbit coupling, zero-point energy or entropy. The periodic cell has 130 sites and one guest for every 0.78 nm² of the boundary, 9.3 Å from its images. Its size is fixed, and its second boundary, whose atoms are held, is 13.2 Å away. The learned potential PET-MAD proposed forms at the boundary from 19 starts. r²SCAN relaxed 6 of those forms, mostly the likeliest to be lowest. The perfect crystal, in a cell of 128 sites, was searched likewise. The starts had the guest both on sites and in holes, and an atom that it replaces goes to the perfect crystal. A guest beside a vacancy wasn't tried, and a large one may lie lower there. Relaxations ran to 0.015 eV/Å, looser than the program's default, on 5 k-points with a Gaussian smearing of 0.25 eV. Each energy is a single point on 26 k-points, at a smearing of 0.15 eV, with a search for lower electronic states, extrapolated to no smearing. In those the program solves a few k-points and interpolates to the rest, which isn't its default, and the search's trials take a coarser mesh. The other cells' meshes are about as dense. The other methods are such single points on r²SCAN's lowest structures, scaled to their own volume of Mo: PBEsol (300 eV, lengths × 0.9932) and RPBE (300 eV, lengths × 1.008). Neighbours are an element's atoms up to 1.25 times as far as its nearest. A segregation energy is a form's energy less that of the guest's lowest form in the perfect crystal, so a negative one means that the boundary binds it. Whether the guest would dissolve or precipitate isn't tested.", "known_errors": "In our tests on 14 cases in metals, twice the area moved the lowest segregation energy by 0.04 eV on average (6% of the mean size, and at most 0.20 eV), and the change in the work of separation by 0.05 eV on average (5% of the mean size, and at most 0.39 eV). Harder searches on other potentials found a form over 0.05 eV lower, in the bulk or at the boundary, in none of 40 random cases, and on the faces in 1 of 40.", "lab_check": "This sort missed its lab check, of segregation energies in metals. Differences between guests' enthalpies in one metal were off by 0.43 eV, or 139% of their measured size. The median of three of our higher-energy boundaries stood for a polycrystal. Ours is the lowest site's energy at 0 K, while a measurement is made hot, and averages over many sites.", "clean_boundary": {"method": "r²SCAN", "crystal": "bcc", "sigma": 5, "disorientation_deg": 36.87, "energy_J_m2": 1.835, "excess_volume_A": 0.24, "work_of_separation_J_m2": 4.91, "roomiest_hole_radius_A": 2.19, "roomiest_hole_radius_in_the_bulk_A": 1.76, "repeat_in_coincidence_cells": 1, "found_by": "A search of 1,734 trials on interatomic potentials, ranked by the learned PET-MAD, varied the grains' slide, the boundary's number of atoms and its repeat, at the crystal's composition. r²SCAN relaxed the lowest candidates, and this is the lowest of those that ended soundly, or the simplest that ties with it."}, "in_the_perfect_crystal": [{"form": "in place of Mo", "r²SCAN": {"site_without_the_guest": {"neighbours": "14 Mo at a mean 2.91 Å", "Voronoi_volume_A3": 15.6}, "guest_to_neighbours_A": {"Mo": [2.76, 2.76, 2.76, 2.76, 2.76, 2.76, 2.76, 2.76, 3.11, 3.11, 3.11, 3.11, 3.11, 3.11]}, "guest_Voronoi_volume_A3": 15.9, "largest_move_of_the_host_A": 0.04, "guest_Bader_charge_e": -0.15}}], "at_the_boundary": [{"form": "in place of Mo, 1.2 Å from the plane", "such_places_per_nm2": 12.74, "r²SCAN": {"site_without_the_guest": {"neighbours": "11 Mo at a mean 2.87 Å", "Voronoi_volume_A3": 16.4}, "guest_to_neighbours_A": {"Mo": [2.57, 2.65, 2.67, 2.7, 2.71, 2.72, 2.97, 3.0, 3.01, 3.03]}, "guest_Voronoi_volume_A3": 16.4, "largest_move_of_the_host_A": 0.08, "guest_Bader_charge_e": -0.25, "segregation_energy_eV": -0.36}}, {"form": "in place of Mo, 2.1 Å from the plane", "such_places_per_nm2": 12.74, "r²SCAN": {"site_without_the_guest": {"neighbours": "13 Mo at a mean 2.90 Å", "Voronoi_volume_A3": 16.0}, "guest_to_neighbours_A": {"Mo": [2.69, 2.7, 2.7, 2.73, 2.74, 2.77, 2.83, 3.04, 3.05, 3.05, 3.08, 3.12, 3.16]}, "guest_Voronoi_volume_A3": 16.2, "largest_move_of_the_host_A": 0.06, "guest_Bader_charge_e": -0.24, "segregation_energy_eV": -0.19}}, {"form": "in place of Mo, on the plane (the roomiest site)", "such_places_per_nm2": 6.37, "r²SCAN": {"site_without_the_guest": {"neighbours": "12 Mo at a mean 2.95 Å", "Voronoi_volume_A3": 17.3}, "guest_to_neighbours_A": {"Mo": [2.63, 2.63, 2.72, 2.72, 2.98, 2.98, 3.07, 3.07, 3.13, 3.13, 3.17, 3.17]}, "guest_Voronoi_volume_A3": 17.6, "largest_move_of_the_host_A": 0.04, "guest_Bader_charge_e": -0.17, "segregation_energy_eV": -0.15}}, {"form": "in place of Mo, 3.1 Å from the plane (the tightest site)", "such_places_per_nm2": 12.74, "r²SCAN": {"site_without_the_guest": {"neighbours": "13 Mo at a mean 2.88 Å", "Voronoi_volume_A3": 15.6}, "guest_to_neighbours_A": {"Mo": [2.71, 2.72, 2.73, 2.74, 2.75, 2.76, 2.77, 2.79, 3.07, 3.07, 3.07, 3.14, 3.15, 3.32]}, "guest_Voronoi_volume_A3": 15.8, "largest_move_of_the_host_A": 0.05, "guest_Bader_charge_e": -0.16, "segregation_energy_eV": 0.07}}, {"form": "interstitial, on the plane", "such_places_per_nm2": 6.37, "r²SCAN": {"nearest_site_of_the_clean_cell_A": 2.01, "guest_to_neighbours_A": {"Mo": [2.4, 2.4, 2.47, 2.47, 2.52, 2.52, 2.57, 2.57]}, "guest_Voronoi_volume_A3": 12.8, "largest_move_of_the_host_A": 0.4, "guest_Bader_charge_e": -0.63, "segregation_energy_eV": 0.78}}, {"form": "near a site of Mo, whose atom it has pushed into a hole, 0.6 Å from the plane", "such_places_per_nm2": 6.37, "r²SCAN": {"site_without_the_guest": {"neighbours": "12 Mo at a mean 2.95 Å", "Voronoi_volume_A3": 17.3}, "guest_off_that_site_A": 1.05, "guest_to_neighbours_A": {"Mo": [2.4, 2.43, 2.56, 2.57, 2.6, 2.74, 2.76, 2.82, 2.84]}, "guest_Voronoi_volume_A3": 14.3, "largest_move_of_the_host_but_for_the_pushed_atom_A": 0.62, "guest_Bader_charge_e": -0.43, "segregation_energy_eV": 1.27}}], "lowest_form": {"segregation_energy_eV": {"r²SCAN": -0.36, "PBEsol": -0.3, "RPBE": -0.3}, "agreement": "The methods agree on the sign. In r²SCAN, PBEsol and RPBE the boundary binds the guest. They span 0.06 eV, or 17% of the largest."}, "cohesion": {"method": "The cell is parted at the weakest cut that was found for the clean boundary (others may be as weak) by 13 Å of vacuum, with a dipole correction, and relaxed. The change in the work of separation is the guest's energy on the faces less that in its lowest form at the boundary (Rice and Wang's measure), so a positive one strengthens it and a negative one embrittles it. This is ideal brittle parting, with no plasticity, and it matters only as far as the guest gathers there. r²SCAN relaxed 2 of the potential's forms on the faces.", "lab_check": "This sort passed its lab check, of the sign of a guest's effect on cohesion in metals. Most of those measurements are loose, and the size of the change is unchecked.", "with_the_guest_in_its_lowest_form_on_or_just_under_either_face": {"form": "in place of Mo, in the outermost plane of a face", "r²SCAN": {"site_without_the_guest": {"neighbours": "7 Mo at a mean 2.79 Å"}, "guest_to_neighbours_A": {"Mo": [2.67, 2.68, 2.74, 2.74, 3.04, 3.09, 3.09, 3.11]}, "largest_move_of_the_host_A": 0.09, "guest_Bader_charge_e": -0.22, "change_in_work_function_eV": 0.06, "segregation_energy_eV": -1.75}, "change_in_work_of_separation_eV_per_guest": {"r²SCAN": -1.39, "PBEsol": -1.42, "RPBE": -1.41}, "at_this_coverage": {"r²SCAN": {"J_m2": -0.28, "percent_of_the_clean_work": -5.8}}, "agreement": "The methods agree on the sign. In r²SCAN, PBEsol and RPBE it lowers the work of separation of the boundary. They span 0.03 eV, or 2% of the largest."}, "with_the_guest_left_where_that_cut_finds_it": "the same form"}, "structure": {"about": "The lowest form at the boundary, relaxed in r²SCAN, in Å, from the guest outwards. The boundary is normal to z.", "cell": [[7.877, 4.982, 0.0], [-7.877, 4.982, 0.0], [0.0, 0.0, 26.391]], "atoms": "Zn 0.00 0.00 0.00; Mo 0.68 -0.07 2.48; Mo -1.62 0.99 -1.85; Mo 1.58 1.01 -1.89; Mo -1.57 -2.03 -0.82; Mo -1.28 2.00 1.31; Mo 1.58 -2.04 -0.86; Mo -0.03 -1.01 -2.79; Mo 1.85 1.99 1.27; Mo 3.01 -0.03 0.06; Mo -0.01 2.92 -0.82; Mo -3.23 -0.03 0.07; Mo 0.30 -2.98 1.25; Mo -2.45 -0.05 2.46; Mo -0.98 -2.05 3.39; Mo -0.02 1.97 -3.83; Mo -2.84 -2.99 1.27; Mo 3.13 -1.04 -2.86; Mo -3.17 -1.03 -2.84; Mo 3.14 2.96 -0.83; Mo -3.16 2.95 -0.84; Mo -0.03 -4.01 -1.83; Mo 2.17 -2.04 3.36; Mo 0.60 2.94 3.38; Mo -0.95 0.96 4.37; Mo 3.88 -0.06 2.45; Mo 2.18 0.96 4.35; Mo -4.43 1.99 1.27; Mo 1.55 -0.03 -4.83; Mo -1.60 -0.02 -4.83; Mo 1.55 -3.01 -3.83; Mo 1.55 3.96 -2.84; Mo -1.60 -3.01 -3.83; Mo -1.60 3.96 -2.84; Mo -2.54 2.94 3.37; Mo 4.71 0.99 -1.83; Mo -4.75 0.98 -1.84; Mo 3.13 1.97 -3.83; Mo -3.17 1.97 -3.83; Mo 0.62 -1.04 5.39; Mo -4.13 -2.05 3.37; Mo 0.63 -4.01 4.38; Mo -2.53 -1.04 5.39; Mo -4.10 0.97 4.37; Mo -5.60 -0.05 2.46; Mo -0.02 -2.01 -5.81; Mo 6.18 -0.06 0.07; Mo -6.41 -0.03 0.07; Mo 3.76 -1.04 5.38; Mo 0.62 1.96 6.36; Mo 1.55 2.96 -5.83; Mo -1.60 2.96 -5.83; Mo 4.70 -0.02 -4.82; Mo -0.96 3.94 5.38; Mo -4.75 -0.02 -4.82; Mo -0.02 0.97 -6.82; Mo -0.03 4.96 -4.82; Mo 3.12 -2.02 -5.84; Mo -3.17 -2.02 -5.83; Mo 5.34 0.97 4.37; Mo -0.95 -3.02 6.37; Mo -2.53 1.96 6.36; Mo 2.20 -3.02 6.37; Mo -0.95 -0.03 7.36; Mo 7.01 -0.04 2.46; Mo 3.13 0.97 -6.82; Mo -3.17 0.97 -6.82; Mo 3.77 1.96 6.37; Mo 2.20 -0.03 7.35; Mo -5.68 -1.05 5.38; Mo 1.55 -1.02 -7.81; Mo -1.60 -1.02 -7.81; Mo -4.11 -0.03 7.36; Mo 0.62 -2.03 8.37; Mo -0.03 3.97 -7.81; Mo -0.96 2.95 8.37; Mo -2.53 -2.03 8.37; Mo 5.35 -0.03 7.36; Mo 2.20 2.95 8.37; Mo 1.54 1.96 -8.81; Mo 4.70 -1.01 -7.81; Mo -1.61 1.96 -8.81; Mo -4.75 -1.01 -7.81; Mo -0.04 -3.02 -8.81; Mo 6.28 0.97 -6.82; Mo -6.33 0.97 -6.82; Mo 3.77 -2.03 8.37; Mo 0.62 0.96 9.36; Mo -2.53 0.96 9.36; Mo -0.02 -0.01 -9.81; Mo 3.77 0.96 9.36; Mo 4.69 1.96 -8.82; Mo -4.76 1.96 -8.82; Mo -0.95 -4.02 9.36; Mo 3.13 -0.01 -9.81; Mo -3.17 -0.01 -9.81; Mo -7.26 -0.03 7.36; Mo -0.95 -1.02 10.35; Mo 2.20 -1.02 10.35; Mo -5.68 0.96 9.36; Mo 1.45 -2.01 -10.73; Mo -1.70 -2.01 -10.73; Mo 0.62 3.96 10.35; Mo -0.12 2.97 -10.73; Mo -4.10 -1.02 10.35; Mo 3.03 2.97 -10.73; Mo -0.94 1.95 11.35; Mo 6.28 -0.01 -9.81; Mo -6.32 -0.01 -9.81; Mo 5.35 -1.02 10.35; Mo 2.21 1.95 11.35; Mo 0.63 -3.03 11.35; Mo 4.60 -2.01 -10.73; Mo -2.52 -3.03 11.35; Mo -1.28 0.93 -11.93; Mo 1.87 0.93 -11.93; Mo -4.09 1.95 11.35; Mo 0.62 -0.02 12.35; Mo 0.30 -4.05 -11.93; Mo -2.53 -0.02 12.35; Mo -4.43 0.93 -11.93; Mo 3.77 -0.02 12.35; Mo 5.02 0.93 -11.93; Mo -0.85 -2.01 -13.12; Mo 2.30 -2.01 -13.12; Mo 0.72 2.97 -13.12; Mo -5.69 -0.02 12.35; Mo -2.43 2.97 -13.12; Mo -4.01 -2.01 -13.12; Mo 6.92 -0.02 12.35"}, "run_times": ["relaxations with the learned potential PET-MAD, which propose the guest's sites, 3 runs (128 to 130 atoms): 49 to 95 s each on 16 vCPUs (AMD EPYC, Intel Xeon).", "r²SCAN relaxation, 14 runs (128 to 131 atoms): 177 to 973 s each on 8 vCPUs (AMD EPYC, Intel Xeon).", "r²SCAN single point, with a search for lower electronic states, in the DFT code, 8 runs (128 to 131 atoms): 340 to 1,193 s each on 16 vCPUs (AMD EPYC).", "r²SCAN single point, with a search for lower electronic states, in the DFT code, 3 runs (128 to 130 atoms): 38 to 69 s each on one H200.", "PBEsol stresses of the perfect crystal, for its lattice, in the DFT code (1 atoms): 5 s on 16 vCPUs (AMD EPYC).", "PBEsol single point, with a search for lower electronic states, in the DFT code, 4 runs (128 to 130 atoms): 22 to 28 s each on one H200.", "PBEsol single point, with a search for lower electronic states, in the DFT code, 2 runs (128 to 130 atoms): 144 to 279 s each on 16 vCPUs (AMD EPYC).", "RPBE stresses of the perfect crystal, for its lattice, in the DFT code (1 atoms): 4 s on 16 vCPUs (AMD EPYC).", "RPBE single point, with a search for lower electronic states, in the DFT code, 4 runs (128 to 130 atoms): 19 to 28 s each on one H200.", "RPBE single point, with a search for lower electronic states, in the DFT code, 2 runs (128 to 130 atoms): 100 to 261 s each on 16 vCPUs (AMD EPYC).", "r²SCAN relaxation, 3 runs (130 to 131 atoms): 17 to 20 s each on one H200."]}